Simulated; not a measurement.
{"material": "amorphous Ge₂₄S₆₁.₆Te₁₄.₄", "family": "chalcogenide glasses", "design": {"Ge": 24, "As": 0, "Sb": 0, "Si": 0, "Ga": 0, "chalcogens": {"S": 81, "Te": 19}}, "nominal_atomic_percent": {"Ge": 24, "S": 61.56, "Te": 14.44}, "method": "One small cell of this glass, which a learned potential quenched from the melt. r²SCAN-D3 in the DFT code relaxed the atoms without spin, in a cell whose volume the potential had set, and HSE06 was run on the result. A gap lies between a cell's highest filled and lowest empty levels at Γ. The gap without tail states leaves about four orbitals per hundred atoms out of each band. The formation energy is from the elements' crystals, with no correction. The quench is many orders of magnitude faster than any real melt's, and the glass has no hydrogen or pores, so a deposited film may be denser or lighter. This composition may crystallise or unmix when it is really melted. In tests r²SCAN-D3 lowered the potential's resting cells by 20 to 75 meV/atom, so the potential's structures are approximate.", "check_against_measurements": "None of these values has been checked against measurements.", "atoms_in_the_cell": {"Ge": 19, "S": 48, "Te": 11}, "shows_crystalline_order": false, "formation_energy_ev_per_atom": -0.183, "r2scan_gap_ev": 0.953, "r2scan_gap_without_tail_states_ev": 1.809, "hse06_gap_ev": 1.424, "hse06_gap_without_tail_states_ev": 2.42, "relaxation": {"converged": true, "steps": 24, "energy_change_ev": -2.973, "largest_force_left_ev_per_angstrom": 0.045}, "structure_from_the_learned_potential": {"cubic_cell_side_angstrom": 13.404, "positions_angstrom": {"Ge": [[0.595, 0.953, 2.769], [2.952, 8.792, 12.698], [4.38, 3.04, 8.544], [12.553, 12.87, 5.193], [8.642, 11.797, 5.334], [11.178, 11.548, 12.474], [9.276, 3.154, 1.917], [5.772, 10.378, 4.419], [2.904, 3.195, 1.729], [5.278, 1.803, 3.918], [7.448, 8.879, 6.886], [10.749, 13.395, 2.048], [6.046, 2.741, 0.722], [4.443, 8.733, 2.35], [1.816, 6.419, 1.221], [6.487, 0.975, 6.538], [11.601, 0.529, 10.745], [3.222, 5.71, 8.363], [1.04, 7.722, 8.224]], "S": [[13.039, 12.465, 11.629], [6.755, 6.8, 6.237], [9.742, 13.058, 11.637], [8.173, 8.847, 8.993], [3.939, 3.572, 3.687], [7.21, 2.328, 4.909], [6.416, 8.513, 3.375], [5.638, 0.885, 1.914], [9.202, 9.661, 5.688], [7.126, 12.029, 3.727], [1.111, 5.674, 9.112], [12.22, 2.58, 11.392], [12.339, 1.377, 1.356], [11.005, 11.31, 1.3], [6.393, 2.091, 8.481], [3.164, 9.582, 10.599], [3.21, 7.802, 7.606], [0.375, 9.261, 9.726], [1.299, 9.876, 0.346], [13.017, 7.611, 6.501], [12.514, 11.207, 6.675], [2.694, 1.645, 8.988], [4.928, 9.195, 0.229], [6.961, 2.159, 12.136], [5.633, 10.177, 6.63], [4.213, 3.818, 0.045], [0.613, 2.463, 4.431], [2.395, 1.032, 1.486], [4.544, 0.42, 5.548], [8.918, 1.025, 1.345], [3.729, 10.523, 3.503], [8.001, 12.848, 7.195], [11.468, 0.466, 8.516], [2.619, 6.596, 12.547], [5.152, 10.007, 10.345], [0.557, 12.293, 3.578], [4.561, 4.847, 9.918], [10.193, 3.296, 3.97], [7.286, 4.2, 1.86], [10.407, 13.21, 4.392], [3.331, 6.847, 2.815], [6.539, 0.156, 12.06], [10.843, 9.435, 11.809], [13.288, 1.405, 6.06], [7.901, 5.453, 7.244], [10.643, 4.407, 0.644], [3.678, 4.214, 6.771], [1.004, 4.376, 1.652]], "Te": [[13.321, 8.181, 1.346], [11.007, 5.526, 3.913], [11.65, 4.349, 8.188], [3.8, 12.951, 9.431], [0.402, 9.605, 5.399], [10.103, 3.62, 11.849], [9.858, 2.25, 8.116], [4.135, 13.366, 12.142], [10.185, 6.177, 6.656], [11.4, 9.472, 9.466], [6.225, 7.863, 10.019]]}}, "structure_relaxed_by_dft": {"cubic_cell_side_angstrom": 13.404, "positions_angstrom": {"Ge": [[0.285, 0.922, 2.479], [3.086, 8.825, 12.984], [4.317, 3.032, 8.52], [12.78, 12.662, 5.1], [8.774, 11.999, 5.261], [11.123, 11.397, 12.345], [9.033, 3.058, 1.537], [5.964, 10.376, 4.449], [2.621, 3.315, 1.796], [5.049, 1.781, 3.889], [7.684, 9.249, 7.114], [10.468, 13.249, 1.89], [5.712, 2.598, 0.726], [4.524, 8.669, 2.575], [1.666, 6.661, 1.598], [6.488, 1.142, 6.41], [11.697, 0.327, 10.625], [3.224, 5.744, 8.63], [1.176, 7.8, 8.375]], "S": [[13.072, 12.263, 11.632], [7.261, 7.042, 6.816], [9.773, 12.91, 11.422], [8.157, 9.59, 9.241], [3.499, 3.37, 3.834], [6.983, 2.516, 4.739], [6.466, 8.359, 3.658], [5.226, 0.767, 1.93], [9.478, 10.003, 5.887], [7.338, 11.963, 3.608], [1.177, 5.888, 9.522], [12.177, 2.429, 11.147], [12.004, 1.156, 1.069], [10.644, 11.162, 1.159], [6.38, 2.199, 8.363], [3.445, 9.44, 10.875], [3.362, 7.822, 7.837], [0.513, 9.597, 9.505], [1.68, 9.985, 0.958], [0.03, 7.67, 6.427], [13.206, 11.203, 6.678], [2.669, 1.554, 8.827], [5.118, 8.975, 0.482], [6.561, 1.898, 12.179], [5.836, 10.429, 6.643], [3.98, 3.881, 0.168], [13.325, 2.336, 4.202], [1.903, 1.342, 1.068], [4.584, 0.331, 5.563], [8.598, 0.84, 1.321], [3.987, 10.663, 3.498], [8.132, 13.144, 7.047], [11.717, 0.258, 8.37], [2.425, 6.719, 12.919], [5.368, 10.081, 10.883], [0.443, 12.228, 3.215], [4.563, 4.678, 10.056], [10.183, 3.243, 3.418], [7.019, 4.042, 1.762], [10.561, 13.215, 4.288], [3.186, 7.01, 3.217], [6.161, 13.287, 12.244], [10.977, 9.25, 11.718], [0.282, 1.149, 5.828], [8.021, 6.263, 8.552], [10.078, 4.252, 13.362], [3.423, 4.321, 6.932], [0.818, 4.631, 1.902]], "Te": [[13.272, 8.498, 1.549], [10.761, 5.578, 3.651], [12.261, 4.312, 7.55], [3.617, 12.812, 9.299], [1.178, 9.558, 5.528], [9.953, 3.325, 11.125], [10.44, 2.211, 7.76], [3.78, 13.016, 11.995], [10.179, 5.653, 6.356], [11.478, 9.422, 9.385], [6.673, 7.887, 10.156]]}}, "run_times": ["a learned potential's quench at 0.5 K/ps in LAMMPS, 4 melts to a run, 4 runs (400 to 401 atoms): 6,324 to 6,629 s each on 4 vCPUs (AMD EPYC).", "a learned potential's quench of 6 small cells in LAMMPS (80 atoms): 257 s on 4 vCPUs (AMD EPYC).", "r²SCAN-D3 relaxation, 6 runs (78 to 80 atoms): 130 to 314 s each on 16 vCPUs (AMD EPYC, Intel Xeon).", "r²SCAN-D3 single point, 6 runs (78 to 80 atoms): 7 to 36 s each on 16 vCPUs (AMD EPYC, Intel Xeon).", "HSE06 single point, 6 runs (78 to 80 atoms): 21 to 136 s each on 16 vCPUs (AMD EPYC, Intel Xeon)."]}